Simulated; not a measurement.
{"title": "Y dissolved in tetragonal Mo₂N", "series": ["Guests in tetragonal Mo₂N, on the Mo site", "Y in conducting nitrides, on a metal's site"], "method": "Plane-wave PAW DFT in our DFT code, in a neutral periodic cell of the ideal crystal, of fixed size, at 0 K, with no zero-point energy or spin–orbit coupling. The learned potential PET-OMat-S 1.0 proposed starting structures, and gives none of the values. r²SCAN relaxed them with quicker settings: a 2×2×2 k-mesh, a smearing of 0.2 eV, coarser grids, larger cores for a host's late metals, and plane waves that fade out around 390 eV. r²SCAN's energies are single points at those structures, on a 6×6×6 mesh (interpolated from a coarser one) with that cutoff at 510 eV and a search for lower electronic and magnetic states, and are extrapolated from a smearing of 0.1 eV to none. PBEsol, RPBE and optB86b-vdW gave single points on the coarse mesh, with spin only where r²SCAN has moments and with those structures stretched to each one's own lattice, and take r²SCAN's correction for the mesh.", "definitions": "A solution energy is that of putting one guest atom in the crystal, and is positive where that costs energy. The guest comes from hexagonal close-packed Y. A removed host atom joins its own pure element (body-centred cubic Mo; N₂ gas), so energies for different sites aren't for one equilibrium. A relaxation volume is by how much the defect would swell the crystal at a fixed shape (which the bulk modulus also assumes), from the cell's pressure. The strain energy is roughly what that swelling would take off the solution energy, and hasn't been taken off.", "known_errors": "These solution energies haven't been checked against measurements. In tests, a final mesh 1.6 times as dense moved 9 solution energies by 0.03 eV on average (0.9% of their size, and 0.06 eV at most). Cells of twice the size moved 15 solution energies by 0.05 eV on average (1.4% of their size, and 0.19 eV at most). VASP in our DFT code's place moved 9 solution energies by 0.01 eV on average (0.3% of their size, and 0.03 eV at most).", "doubts": ["Some of these results are doubtful; see the notes after them."], "host": {"name": "tetragonal Mo₂N", "structure": "β-Mo₂N type, which is rock salt with ordered vacancies on half the nitrogen sites", "space_group": "I4_1/amd (141)", "r²SCAN lattice constants, Å": [4.254, 4.254, 7.929], "r²SCAN bulk modulus, GPa": 318, "supercell": "96 sites, at least 11.63 Å from their images", "formation energy, eV per atom": {"r²SCAN": -0.32, "PBEsol": -0.41, "RPBE": -0.14, "optB86b-vdW": -0.39}, "r²SCAN mean Bader charges, e": {"Mo": 0.79, "N": -1.57}}, "sites": {"on the Mo site": {"solution energy, eV": {"against pure Mo": {"r²SCAN": -1.28, "PBEsol": -1.02, "RPBE": -1.1, "optB86b-vdW": -1.19}}, "agreement": "r²SCAN, PBEsol, RPBE and optB86b-vdW put it from -1.28 to -1.02 eV, a spread of 20% of r²SCAN's value.", "in r²SCAN": {"guest's nearest atoms' distances, Å": {"N": [2.23, 2.23, 2.25]}, "guest's Bader charge, e": 1.58, "guest's Bader volume, Å³": 12.5, "guest's moment, μB": 0.0, "relaxation volume, Å³": 8.7, "those distances in the perfect crystal, Å": {"N": [2.09, 2.13, 2.13]}, "guest's distance from the site, Å": 0.08, "largest move of a host atom, Å": 0.27, "strain energy of the fixed cell, eV": 0.07, "atoms around the guest (x y z from it, Å)": "N 0.00 -2.23 0.15; N 0.00 2.23 0.15; N 0.00 0.00 2.25; Mo 0.00 2.23 -1.98; Mo -2.33 0.00 -1.86; Mo 0.00 -2.23 -1.98; Mo 2.34 0.00 -1.86; Mo -2.15 0.00 2.19; Mo 2.15 0.00 2.18; Mo 0.00 -2.15 2.25; Mo 0.00 2.15 2.26; Mo -2.14 2.24 0.38; Mo -2.14 -2.24 0.38; Mo 2.14 -2.24 0.38; Mo 2.14 2.24 0.38; N -2.12 2.10 -1.72; N -2.12 -2.10 -1.72; N 2.13 2.10 -1.72; N 2.13 -2.10 -1.72"}}}, "notes_on_the_results": {"doubts": ["With the quicker settings the perfect supercell distorts by itself, and gains 0.18 eV. Its defects may distort it differently, so their energies are uncertain by about that much.", "In r²SCAN this ideal crystal would gain by forming vacancies at any chemical potentials, so a real one probably differs from it, and nothing is given for an equilibrium.", "In r²SCAN the guest and a vacancy on the Mo sites still repel by 0.49 eV when 4.98 Å apart. If that comes from the cell's size, that site's solution, binding and activation energies are off by up to as much."]}, "run_times": ["r²SCAN relaxation of the perfect supercell, in our DFT code (96 atoms): 57 s on 16 vCPUs (AMD EPYC).", "r²SCAN single points at the full cutoff, on the fine mesh with a search for lower electronic states, and on the coarse mesh, in our DFT code (96 atoms): 766 s on 16 vCPUs (AMD EPYC).", "single points in PBEsol, RPBE, optB86b-vdW, in our DFT code (96 atoms): 130 s on 8 vCPUs (AMD EPYC).", "relaxations of a reference crystal or molecule in each functional, in our DFT code, 8 runs (1 to 6 atoms): 6 to 93 s each on 8 vCPUs (AMD EPYC).", "a search for single sites' forms with the learned potential PET-OMat-S 1.0, which only proposes structures (96 atoms): 89 s on 4 vCPUs (AMD EPYC).", "r²SCAN relaxations of one site, in our DFT code (96 atoms): 94 s on 8 vCPUs (AMD EPYC 9755).", "r²SCAN single points at the full cutoff, on the fine mesh with a search for lower electronic states, and on the coarse mesh, in our DFT code (96 atoms): 42 s on one H100.", "single points in PBEsol, RPBE, optB86b-vdW, in our DFT code (96 atoms): 13 s on one H100."]}